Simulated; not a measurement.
{"material": "Im-3m W(110) on C2/m Lu₂Si₂O₇(110)", "family": "metals on semiconductors and insulators", "design": {"substrate": "Lu2Si2O7", "film": "W", "fit": 1}, "method": "One abrupt interface between two stoichiometric slabs in vacuum, at 0 K, with the film strained to the substrate. Indices are on the axes of each space group's standard setting. Each crystal was relaxed beforehand in r²SCAN+rVV10 in VASP. The learned potential PET-MAD ranked its faces and endings, and with D3 chose the arrangement, and but for magnetic metals and some other magnets set the film's thinning and inner displacements and each slab's far face, which DFT holds as they are. r²SCAN+rVV10 in our DFT code (PAW, 480 eV, dipole correction) relaxed up to 6 Å on each side of the interface, and the same atoms of each slab alone, for up to three pairs of endings. The values are those of the pair with the highest work of separation less the cost of its two cuts, which is the potential's less what the bare slabs gain in DFT. Band edges are those of the unstrained bulk crystals in HSE06, plus any spin–orbit shift from r²SCAN in VASP, lined up by the atoms' potentials in each slab's middle, and followed to the interface along any field there.", "check_against_measurements": {"summary": "The barriers were compared with published measurements on 249 pairs, whatever face was measured and with a pair's two barriers related by its measured gap, and were 0.45 eV off for electrons and 0.53 for holes (root mean square), with the largest misses on wide gaps. Their differences between two substrates under one metal beat predicting none, though for electrons only narrowly without the gaps of over 5 eV, but those between two metals on one substrate didn't: they were 0.44 eV off against 0.38, though 70% of those measured at 0.2 eV or more had the right sign. The works were compared with those of 62 pairs, mostly from liquid drops on ceramics or glass and then raised by 28% (the median by which the solid metals' calculated surface energies exceed their liquids' measured surface tensions), and were 0.76 J/m² too high on average, most of all on nitrides, SiC and diamond, and their differences were worse than predicting none (1.04 against 0.54 J/m²). The dipole is unchecked. Where two metals' barriers were calculated to differ by 0.65 eV or more, the measured difference was typically a third of that, so a ranking of metals is the calculation's, and may not hold in real contacts. The 25 electron barriers that were calculated at 0.6 eV or less, with 1.5 eV or more for holes, were 0.5 eV too low on average. About a fifth of the library was added after this comparison: most of its magnets, ordered alloys and semimetals, every crystal of over 24 atoms, and those with Pr, Nd or a noble gas. Eleven electron barriers with those metals, seven of them Cr's, were then 0.77 eV off, or 0.43 without Cr on BN, which was 2.2 eV too low. Three more were stopped unfinished.", "properties": {"electron barrier": {"bar": "missed, with an error in a change of substrate of 0.63 eV, against a bar of 0.40 and 1.31 for predicting no change", "least_change_taken_as_resolved": "0.65 eV"}, "hole barrier": {"bar": "missed, with an error in a change of substrate of 0.80 eV, against a bar of 0.40 and 1.71 for predicting no change", "least_change_taken_as_resolved": "0.8 eV"}}, "failed": {"a barrier's change between two metals on one substrate": "an error of 0.44 eV, against a bar of 0.40 and 0.38 for predicting no change", "work of separation": "an error in a change of 1.04 J/m², against a bar of 0.45 and 0.54 for predicting no change"}}, "warnings": ["The 4f electrons of Lu are held in the core, as for a trivalent atom, by pslibrary's PAW files with an added f projector that was set by agreement with VASP.", "Nothing tests how far the two crystals would react in time, or whether this interface could be grown. Other faces, endings or oxygen contents can give very different values."], "caution": "Some of these results are doubtful; see the notes after them.", "substrate": {"formula": "Lu2Si2O7", "space_group": "C2/m", "lattice_lengths_A": [6.701, 8.735, 4.699], "face": "(110)", "cells_in_the_ending": 1, "outer_planes_before_relaxing": "O₂, Lu at 0.4 Å, Si at 0.9 Å, O at 1.6 Å", "on_the_relaxed_bare_face": "each element's outermost atom lies at a depth of 0.0 Å for O, 0.6 Å for Lu and 0.9 Å for Si", "hse06_gap_eV": 6.72, "r2scan_rvv10_gap_without_spin_orbit_coupling_eV": 5.47, "spin_orbit_coupling_included": true, "bare_ionisation_energy_eV": 8.27, "bare_electron_affinity_eV": 1.54}, "film": {"formula": "W", "space_group": "Im-3m", "lattice_lengths_A": [3.159, 3.159, 3.159], "face": "(110)", "cells_in_the_ending": 1, "outer_planes_before_relaxing": "W, W at 2.2 Å", "note": "The lattice lengths are the unstrained crystal's, and the bare levels the strained film's.", "bare_work_function_eV": 4.97}, "fit": "11 cells of W(110) on 3 of Lu₂Si₂O₇(110), with [1-12] along [1-1-2], in 77.0 Å² and 198 atoms; the film is strained by +1.2% and −2.1% in the plane and +0.4% along its normal", "values": {"electron_barrier_eV": 1.87, "hole_barrier_eV": 4.86, "work_of_separation_J_per_m2": 1.18, "shortest_distance_across_A": 2.15, "interface_dipole_eV": 1.56}, "standard_errors": {}, "definitions": {"electron_barrier_eV": "The substrate's conduction edge less the Fermi level.", "hole_barrier_eV": "The Fermi level less the substrate's valence edge.", "work_of_separation_J_per_m2": "The energy to part the interface into two relaxed slabs, with the film still strained.", "shortest_distance_across_A": "The shortest distance between an atom of the substrate and one of the film.", "interface_dipole_eV": "How far joining raises the film's levels against the substrate's, from where a common vacuum level puts them."}, "search": ["the learned potential PET-MAD, with D3's dispersion, relaxed 32 placings, and has a work of separation of 1.25 J/m² for this one", "Lu₂Si₂O₇ ends, before relaxing and in one cell of its face, in O₂, Lu at 0.4 Å, Si at 0.9 Å, O at 1.6 Å"], "other_endings": [], "bonding": "shortest distance across 2.15 Å (W–O, the film's atom first); contacts within 1.17 times their covalent radii and 0.7 Å of both atoms' shortest: W–O 9.1 per nm² at 2.15–2.42 Å, W–Lu 5.2 per nm² at 2.87–3.69 Å", "structure": {"cell_A": [[-5.404, 5.46, 0.0], [-8.694, -5.46, 0.0], [0.0, 0.0, 48.0]], "symbols": "O O Lu Si O O O Si Lu O O O O Lu Si O O O Si Lu O O O O Lu Si O O O Si Lu O O O O Lu Si O O O Si Lu O O O O Lu Si O O O Si Lu O O O O Lu Si O O O Si Lu O O O O Lu Si O O O Si Lu O O O O Lu Si O O O Si Lu O O O O Lu Si O O O Si Lu O O O O Lu Si O O O Si Lu O O O O Lu Si O O O Si Lu O O O O Lu Si O O O Si Lu O O W W W W W W W W W W W W W W W W W W W W W W W W W W W W W W W W W W W W W W W W W W W W W W W W W W W W W W W W W W W W W W W W W W", "substrate_atoms": 132, "positions_from_the_learned_potential_A": [[-6.64, 0.37, 7.63], [-9.79, 2.68, 7.37], [-2.89, -1.46, 8.03], [-5.93, 1.65, 8.29], [-7.05, 2.63, 9.05], [-4.98, 1.12, 9.54], [-3.58, -1.11, 9.98], [-9.16, 0.08, 10.67], [-7.54, 2.99, 11.14], [-1.0, -0.59, 11.46], [-8.25, 1.0, 11.67], [-6.12, 2.26, 12.75], [-3.28, -1.54, 12.77], [-6.81, 0.26, 13.19], [-5.19, 3.27, 13.63], [-6.12, 4.41, 14.36], [-9.16, 2.4, 14.8], [-7.51, 0.4, 15.24], [-8.43, 1.53, 15.96], [-6.81, 4.55, 16.41], [-4.94, 0.88, 16.82], [-7.51, 2.54, 16.84], [-5.41, 3.79, 17.99], [-2.57, -0.01, 18.01], [-6.11, 1.78, 18.43], [-3.78, -0.66, 18.88], [-9.41, 0.48, 19.6], [-3.05, -1.53, 20.04], [-6.8, 1.93, 20.48], [-7.73, 3.06, 21.2], [-5.4, 0.62, 21.65], [-8.94, 2.41, 22.06], [-6.8, 4.07, 22.08], [-3.89, -0.18, 23.51], [-6.51, 1.43, 23.41], [-5.41, 3.3, 23.73], [-7.81, 0.79, 24.12], [-8.67, 1.94, 24.89], [-2.02, 0.41, 25.53], [-6.22, 3.5, 25.85], [-1.67, -0.79, 26.61], [-9.39, 2.28, 26.95], [-3.07, -1.2, 27.28], [-6.04, 0.2, 27.26], [-1.94, 0.37, 7.63], [-5.09, 2.68, 7.37], [-12.29, -1.46, 8.03], [-9.93, -3.81, 8.29], [-11.05, -2.83, 9.05], [-8.97, -4.34, 9.54], [-12.98, -1.11, 9.98], [-4.46, 0.08, 10.67], [-11.54, -2.47, 11.14], [-10.4, -0.59, 11.46], [-3.55, 1.0, 11.67], [-10.11, -3.2, 12.75], [-3.98, 3.92, 12.77], [-2.11, 0.26, 13.19], [-9.19, -2.19, 13.63], [-10.11, -1.05, 14.36], [-4.46, 2.4, 14.8], [-2.81, 0.4, 15.24], [-3.73, 1.53, 15.96], [-10.81, -0.91, 16.41], [-8.94, -4.58, 16.82], [-2.81, 2.54, 16.84], [-9.41, -1.67, 17.99], [-11.97, -0.01, 18.01], [-10.1, -3.68, 18.43], [-13.18, -0.66, 18.88], [-4.71, 0.48, 19.6], [-12.45, -1.53, 20.04], [-2.1, 1.93, 20.48], [-3.03, 3.06, 21.2], [-0.7, 0.62, 21.65], [-4.24, 2.41, 22.06], [-10.8, -1.39, 22.08], [-13.38, -0.17, 23.28], [-1.88, 1.57, 23.28], [-9.33, -2.08, 23.63], [-3.0, 0.95, 24.27], [-4.01, 2.03, 24.98], [-11.85, 0.03, 25.43], [-10.11, -1.94, 25.62], [-10.92, -0.81, 26.46], [-4.91, 2.12, 27.0], [-11.94, -1.65, 27.4], [-0.69, -0.01, 27.67], [-11.34, 0.37, 7.63], [-9.09, -2.78, 7.37], [-7.59, -1.46, 8.03], [-10.63, 1.65, 8.29], [-6.35, -2.83, 9.05], [-9.68, 1.12, 9.54], [-8.28, -1.11, 9.98], [-13.86, 0.08, 10.67], [-6.84, -2.47, 11.14], [-5.7, -0.59, 11.46], [-7.55, -4.46, 11.67], [-5.41, -3.2, 12.75], [-7.98, -1.54, 12.77], [-11.51, 0.26, 13.19], [-4.49, -2.19, 13.63], [-5.41, -1.05, 14.36], [-8.46, -3.06, 14.8], [-12.21, 0.4, 15.24], [-7.73, -3.93, 15.96], [-6.11, -0.91, 16.41], [-9.64, 0.88, 16.82], [-6.8, -2.92, 16.84], [-4.71, -1.67, 17.99], [-7.27, -0.01, 18.01], [-10.81, 1.78, 18.43], [-8.48, -0.66, 18.88], [-8.7, -4.98, 19.6], [-7.75, -1.53, 20.04], [-6.1, -3.53, 20.48], [-7.03, -2.4, 21.2], [-10.1, 0.62, 21.65], [-8.23, -3.05, 22.06], [-6.1, -1.39, 22.08], [-8.68, -0.09, 23.07], [-11.25, 1.47, 23.33], [-4.71, -2.17, 23.72], [-12.48, 0.85, 24.17], [-8.02, -3.47, 24.82], [-7.37, -0.43, 25.12], [-5.47, -2.06, 25.82], [-6.63, -1.07, 26.42], [-9.04, -3.45, 26.73], [-7.73, -1.9, 27.3], [-9.86, 0.16, 27.23], [-10.9, 0.4, 40.63], [-9.38, 0.15, 38.46], [-10.91, 0.4, 36.23], [-9.38, 0.15, 33.97], [-10.91, 0.37, 31.7], [-9.45, 0.21, 29.39], [-8.55, -4.57, 40.63], [-12.43, 0.65, 38.46], [-8.56, -4.56, 36.23], [-12.43, 0.65, 33.98], [-8.55, -4.54, 31.73], [-12.43, 0.69, 29.62], [-9.73, -2.09, 40.63], [-8.2, -2.33, 38.46], [-9.73, -2.08, 36.23], [-8.21, -2.32, 33.98], [-9.72, -2.06, 31.69], [-8.14, -2.3, 29.42], [-7.14, 4.37, 40.63], [-5.62, 4.12, 38.46], [-1.74, -1.09, 36.23], [-5.62, 4.13, 33.98], [-1.74, -1.09, 31.72], [-5.67, 4.09, 29.57], [-2.91, 1.39, 40.63], [-1.39, 1.14, 38.46], [-2.92, 1.39, 36.23], [-1.38, 1.15, 33.99], [-2.88, 1.38, 31.79], [-1.35, 1.18, 29.51], [-4.09, 3.87, 40.63], [-11.26, -1.83, 38.46], [-4.09, 3.88, 36.23], [-11.25, -1.83, 33.98], [-4.09, 3.87, 31.75], [-11.32, -1.95, 29.37], [-9.02, 2.38, 40.63], [-7.5, 2.14, 38.46], [-9.03, 2.39, 36.23], [-7.5, 2.14, 33.99], [-9.03, 2.38, 31.75], [-7.49, 2.12, 29.6], [-4.79, -0.6, 40.63], [-3.27, -0.84, 38.46], [-4.8, -0.59, 36.23], [-3.27, -0.84, 33.99], [-4.8, -0.6, 31.77], [-3.29, -0.91, 29.44], [-5.97, 1.89, 40.63], [-4.44, 1.64, 38.46], [-5.97, 1.89, 36.23], [-4.44, 1.64, 34.01], [-5.99, 1.87, 31.8], [-4.39, 1.6, 29.76], [-6.67, -2.58, 40.63], [-5.15, -2.83, 38.46], [-6.68, -2.58, 36.23], [-5.16, -2.83, 33.99], [-6.7, -2.54, 31.76], [-5.19, -2.79, 29.67], [-7.85, -0.1, 40.63], [-6.32, -0.35, 38.46], [-7.85, -0.1, 36.23], [-6.33, -0.35, 33.99], [-7.86, -0.11, 31.7], [-6.24, -0.25, 29.4]], "relaxed_positions_A": [[-6.64, 0.37, 7.63], [-9.79, 2.68, 7.37], [-2.89, -1.46, 8.03], [-5.93, 1.65, 8.29], [-7.05, 2.63, 9.05], [-4.98, 1.12, 9.54], [-3.58, -1.11, 9.98], [-9.16, 0.08, 10.67], [-7.54, 2.99, 11.14], [-1.0, -0.59, 11.46], [-8.25, 1.0, 11.67], [-6.12, 2.26, 12.75], [-3.28, -1.54, 12.77], [-6.81, 0.26, 13.19], [-5.19, 3.27, 13.63], [-6.12, 4.41, 14.36], [-9.16, 2.4, 14.8], [-7.51, 0.4, 15.24], [-8.43, 1.53, 15.96], [-6.81, 4.55, 16.41], [-4.94, 0.88, 16.82], [-7.51, 2.54, 16.84], [-5.41, 3.79, 17.99], [-2.57, -0.01, 18.01], [-6.11, 1.78, 18.43], [-3.78, -0.66, 18.88], [-9.41, 0.48, 19.6], [-3.05, -1.53, 20.04], [-6.8, 1.93, 20.48], [-7.73, 3.06, 21.2], [-5.4, 0.62, 21.65], [-8.94, 2.41, 22.06], [-6.8, 4.07, 22.08], [-3.94, -0.16, 23.36], [-6.53, 1.45, 23.35], [-5.4, 3.3, 23.69], [-7.82, 0.8, 24.08], [-8.69, 1.96, 24.85], [-2.16, 0.26, 25.43], [-6.11, 3.51, 25.78], [-1.64, -0.84, 26.53], [-9.49, 2.25, 26.9], [-2.91, -1.45, 27.31], [-5.96, 0.29, 27.13], [-1.94, 0.37, 7.63], [-5.09, 2.68, 7.37], [-12.29, -1.46, 8.03], [-9.93, -3.81, 8.29], [-11.05, -2.83, 9.05], [-8.97, -4.34, 9.54], [-12.98, -1.11, 9.98], [-4.46, 0.08, 10.67], [-11.54, -2.47, 11.14], [-10.4, -0.59, 11.46], [-3.55, 1.0, 11.67], [-10.11, -3.2, 12.75], [-3.98, 3.92, 12.77], [-2.11, 0.26, 13.19], [-9.19, -2.19, 13.63], [-10.11, -1.05, 14.36], [-4.46, 2.4, 14.8], [-2.81, 0.4, 15.24], [-3.73, 1.53, 15.96], [-10.81, -0.91, 16.41], [-8.94, -4.58, 16.82], [-2.81, 2.54, 16.84], [-9.41, -1.67, 17.99], [-11.97, -0.01, 18.01], [-10.1, -3.68, 18.43], [-13.18, -0.66, 18.88], [-4.71, 0.48, 19.6], [-12.45, -1.53, 20.04], [-2.1, 1.93, 20.48], [-3.03, 3.06, 21.2], [-0.7, 0.62, 21.65], [-4.24, 2.41, 22.06], [-10.8, -1.39, 22.08], [-13.39, -0.18, 23.19], [-1.86, 1.55, 23.25], [-9.32, -2.1, 23.62], [-3.03, 0.92, 24.18], [-4.0, 2.03, 24.88], [-11.83, -0.07, 25.31], [-10.06, -2.01, 25.61], [-10.91, -0.86, 26.39], [-4.79, 2.15, 26.92], [-11.94, -1.67, 27.34], [-0.7, 0.03, 27.56], [-11.34, 0.37, 7.63], [-9.09, -2.78, 7.37], [-7.59, -1.46, 8.03], [-10.63, 1.65, 8.29], [-6.35, -2.83, 9.05], [-9.68, 1.12, 9.54], [-8.28, -1.11, 9.98], [-13.86, 0.08, 10.67], [-6.84, -2.47, 11.14], [-5.7, -0.59, 11.46], [-7.55, -4.46, 11.67], [-5.41, -3.2, 12.75], [-7.98, -1.54, 12.77], [-11.51, 0.26, 13.19], [-4.49, -2.19, 13.63], [-5.41, -1.05, 14.36], [-8.46, -3.06, 14.8], [-12.21, 0.4, 15.24], [-7.73, -3.93, 15.96], [-6.11, -0.91, 16.41], [-9.64, 0.88, 16.82], [-6.8, -2.92, 16.84], [-4.71, -1.67, 17.99], [-7.27, -0.01, 18.01], [-10.81, 1.78, 18.43], [-8.48, -0.66, 18.88], [-8.7, -4.98, 19.6], [-7.75, -1.53, 20.04], [-6.1, -3.53, 20.48], [-7.03, -2.4, 21.2], [-10.1, 0.62, 21.65], [-8.23, -3.05, 22.06], [-6.1, -1.39, 22.08], [-8.71, -0.09, 23.05], [-11.25, 1.49, 23.28], [-4.71, -2.16, 23.69], [-12.47, 0.82, 24.11], [-8.01, -3.51, 24.79], [-7.39, -0.44, 25.06], [-5.43, -1.99, 25.74], [-6.58, -0.99, 26.37], [-8.91, -3.44, 26.72], [-7.65, -1.85, 27.25], [-9.91, 0.17, 27.15], [-10.94, 0.46, 40.62], [-9.41, 0.22, 38.45], [-10.94, 0.47, 36.22], [-9.41, 0.22, 33.97], [-10.94, 0.44, 31.72], [-9.47, 0.24, 29.4], [-8.59, -4.5, 40.62], [-12.47, 0.71, 38.45], [-8.59, -4.5, 36.22], [-12.47, 0.72, 33.98], [-8.59, -4.48, 31.72], [-12.44, 0.74, 29.63], [-9.76, -2.02, 40.62], [-8.24, -2.27, 38.45], [-9.77, -2.02, 36.22], [-8.24, -2.26, 33.97], [-9.76, -2.01, 31.68], [-8.15, -2.25, 29.44], [-7.18, 4.43, 40.62], [-5.65, 4.19, 38.45], [-1.78, -1.02, 36.22], [-5.65, 4.19, 33.98], [-1.78, -1.01, 31.71], [-5.67, 4.21, 29.57], [-2.95, 1.45, 40.62], [-1.42, 1.21, 38.45], [-2.95, 1.46, 36.22], [-1.42, 1.21, 33.98], [-2.93, 1.45, 31.75], [-1.41, 1.24, 29.49], [-4.12, 3.94, 40.62], [-11.29, -1.77, 38.45], [-4.13, 3.94, 36.22], [-11.29, -1.77, 33.97], [-4.13, 3.93, 31.75], [-11.37, -1.84, 29.41], [-9.06, 2.45, 40.62], [-7.53, 2.2, 38.45], [-9.06, 2.45, 36.22], [-7.54, 2.21, 33.98], [-9.06, 2.45, 31.73], [-7.53, 2.18, 29.58], [-4.83, -0.53, 40.62], [-3.3, -0.78, 38.45], [-4.83, -0.53, 36.22], [-3.31, -0.78, 33.98], [-4.83, -0.53, 31.76], [-3.32, -0.81, 29.44], [-6.0, 1.95, 40.62], [-4.48, 1.7, 38.45], [-6.01, 1.96, 36.22], [-4.48, 1.71, 33.99], [-6.03, 1.96, 31.77], [-4.45, 1.67, 29.72], [-6.71, -2.52, 40.62], [-5.18, -2.76, 38.45], [-6.71, -2.51, 36.22], [-5.19, -2.76, 33.98], [-6.72, -2.49, 31.75], [-5.21, -2.74, 29.66], [-7.88, -0.03, 40.62], [-6.36, -0.28, 38.45], [-7.89, -0.03, 36.22], [-6.37, -0.28, 33.97], [-7.89, -0.03, 31.69], [-6.3, -0.22, 29.45]], "largest_force_eV_per_A": 0.049}, "notes_on_the_results": {"known_limit": "Against measurements of liquid metals on crystals with a gap, this method's works of separation did worse than predicting no change. They are those of ideal, clean faces, and can be many times the measured ones, above all on diamond, SiC and nitrides. Where our DFT code holds a lanthanide's 4f shell in the core, it uses pslibrary's PAW files with an added f projector. That projector was set by agreement with VASP, so a repeat in VASP isn't wholly independent. "}, "run_times": ["structure search with the learned potential PET-MAD and D3 (198 atoms): 588 s on 16 vCPUs (AMD EPYC).", "r²SCAN+rVV10 potentials and edges of a bulk crystal in our DFT code (11 atoms): 4 s on 16 vCPUs (AMD EPYC).", "HSE06 band edges of a bulk crystal in our DFT code (11 atoms): 17 s on 16 vCPUs (AMD EPYC).", "r²SCAN+rVV10 relaxation of a slab in our DFT code, 4 runs (132 to 198 atoms): 518 to 4,939 s each on 16 vCPUs (Intel Xeon).", "r²SCAN+rVV10 single point of a slab in our DFT code (198 atoms): 678 s on 60 vCPUs (Intel Xeon).", "r²SCAN+rVV10 single point of a slab in our DFT code (132 atoms): 442 s on 16 vCPUs (Intel Xeon).", "r²SCAN+rVV10 relaxation of a slab in our DFT code (66 atoms): 58 s on 16 vCPUs (Intel Xeon).", "r²SCAN+rVV10 single point of a slab in our DFT code (66 atoms): 98 s on 16 vCPUs (Intel Xeon)."]}